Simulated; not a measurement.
{"material": "I-42d CdSnAs₂(110) on P6₃/mmc WSe₂(0001)", "family": "junctions of semiconductors and insulators", "design": {"substrate": "WSe2", "film": "CdSnAs2", "fit": 1}, "method": "One abrupt interface between two stoichiometric slabs in vacuum, at 0 K, with the film strained to the substrate. Indices are on the axes of each space group's standard setting. Each crystal was relaxed beforehand in r²SCAN+rVV10 in VASP. The learned potential PET-MAD ranked its faces and endings, and with D3 chose the arrangement, and but for magnetic metals and some other magnets set the film's thinning and inner displacements and each slab's far face, which DFT holds as they are. r²SCAN+rVV10 in our DFT code (PAW, 480 eV, dipole correction) relaxed up to 6 Å on each side of the interface, and the same atoms of each slab alone, for up to three pairs of endings. The values are those of the pair with the highest work of separation less the cost of its two cuts, which is the potential's less what the bare slabs gain in DFT. Band edges are those of the unstrained bulk crystals in HSE06, plus any spin–orbit shift from r²SCAN in VASP, lined up by the atoms' potentials in each slab's middle, and followed to the interface along any field there.", "check_against_measurements": {"summary": "The valence offsets were compared with published measurements on 103 pairs, whatever face was measured, and the conduction offsets on 40, many of them derived from measured gaps. They were 0.91 and 0.93 eV off (root mean square). Half of the valence offsets were within 0.38 eV, but 19 missed by over 1 eV, and the worst by 3.9 eV. Sorted afterwards, those with a face that is said to be made neutral by a partly filled plane, or with a warning of a field, did no better than predicting no change, and those with a gap of over 6 eV were about 1.2 eV off. The work and the dipole are unchecked. About a fifth of the library was added after this comparison: most of its magnets, ordered alloys and semimetals, every crystal of over 24 atoms, and those with Pr, Nd or a noble gas.", "properties": {"valence offset": {"bar": "missed, with a mean error in a change of 0.92 eV, against a bar of 0.35 and 1.76 for predicting no change", "least_change_taken_as_resolved": "0.95 eV"}, "conduction offset": {"bar": "missed, with a mean error in a change of 0.70 eV, against a bar of 0.35 and 1.42 for predicting no change", "least_change_taken_as_resolved": "0.95 eV"}}}, "known_limit": "Our DFT code often warns that a k-mesh, which is shifted off Γ, lacks the crystal's symmetry. For 107 bulk crystals with that warning, the HSE06 gaps were within 0.1 eV of VASP's. Its effect on the slabs is untested.", "warnings": ["Nothing tests how far the two crystals would react in time, or whether this interface could be grown. Other faces, endings or oxygen contents can give very different values."], "caution": "Some of these results are doubtful; see the notes after them.", "substrate": {"formula": "WSe2", "space_group": "P6_3/mmc", "lattice_lengths_A": [3.299, 3.299, 13.083], "face": "(0001)", "cells_in_the_ending": 1, "outer_planes_before_relaxing": "Se, W at 1.7 Å", "on_the_relaxed_bare_face": "each element's outermost atom lies at a depth of 0.0 Å for Se and 1.7 Å for W", "hse06_gap_eV": 1.42, "r2scan_rvv10_gap_without_spin_orbit_coupling_eV": 1.12, "spin_orbit_coupling_included": true, "bare_ionisation_energy_eV": 5.12, "bare_electron_affinity_eV": 3.7}, "film": {"formula": "CdSnAs2", "space_group": "I-42d", "lattice_lengths_A": [6.121, 6.121, 11.989], "face": "(110)", "cells_in_the_ending": 1, "outer_planes_before_relaxing": "CdSnAs₂, CdSnAs₂ at 2.2 Å", "on_the_relaxed_bare_face": "each element's outermost atom lies at a depth of 0.0 Å for As, 0.9 Å for Cd and 0.9 Å for Sn", "note": "The lattice lengths are the unstrained crystal's, and the bare levels the strained film's.", "hse06_gap_eV": 0.19, "r2scan_rvv10_gap_without_spin_orbit_coupling_eV": 0.05, "spin_orbit_coupling_included": true, "bare_ionisation_energy_eV": 5.11, "bare_electron_affinity_eV": 4.92}, "fit": "2 cells of CdSnAs₂(110) on 11 of WSe₂(0001), with [1-10] along [5-4-10], in 103.7 Å² and 220 atoms; the film is strained by +2.7% and −2.8% in the plane and +0.2% along its normal", "values": {"valence_offset_eV": 0.06, "conduction_offset_eV": -1.16, "work_of_separation_J_per_m2": 0.26, "shortest_distance_across_A": 3.34, "interface_dipole_eV": 0.06, "alignment": "between types I and II, as the two valence edges are nearly level"}, "standard_errors": {}, "definitions": {"valence_offset_eV": "The film's valence edge less the substrate's.", "conduction_offset_eV": "The film's conduction edge less the substrate's.", "work_of_separation_J_per_m2": "The energy to part the interface into two relaxed slabs, with the film still strained.", "shortest_distance_across_A": "The shortest distance between an atom of the substrate and one of the film.", "interface_dipole_eV": "How far joining raises the film's levels against the substrate's, from where a common vacuum level puts them."}, "search": ["the learned potential PET-MAD, with D3's dispersion, relaxed 32 placings, and has a work of separation of 0.29 J/m² for this one", "WSe₂ ends, before relaxing and in one cell of its face, in Se, W at 1.7 Å", "CdSnAs₂ ends, before relaxing and in one cell of its face, in CdSnAs₂, CdSnAs₂ at 2.2 Å"], "other_endings": [], "bonding": "shortest distance across 3.34 Å (As–Se, the film's atom first); contacts within 1.17 times their covalent radii and 0.7 Å of both atoms' shortest: none", "structure": {"cell_A": [[-1.65, 8.572, 0.0], [-11.548, -2.857, 0.0], [0.0, 0.0, 64.0]], "symbols": "Se W Se Se W Se Se W Se Se W Se Se W Se Se W Se Se W Se Se W Se Se W Se Se W Se Se W Se Se W Se Se W Se Se W Se Se W Se Se W Se Se W Se Se W Se Se W Se Se W Se Se W Se Se W Se Se W Se Se W Se Se W Se Se W Se Se W Se Se W Se Se W Se Se W Se Se W Se Se W Se Se W Se Se W Se Se W Se Se W Se Se W Se Se W Se Se W Se Se W Se Se W Se Se W Se Se W Se Se W Se As Cd Sn As As Cd Sn As As Cd Sn As As Cd Sn As As Cd Sn As As Cd Sn As As Cd Sn As As Cd Sn As As Cd Sn As As Cd Sn As As Cd Sn As As Cd Sn As As Cd Sn As As Cd Sn As As Cd Sn As As Cd Sn As As Cd Sn As As Cd Sn As As Cd Sn As As Cd Sn As As Cd Sn As As Cd Sn As", "substrate_atoms": 132, "positions_from_the_learned_potential_A": [[-8.24, 0.95, 7.71], [-9.89, 1.9, 9.37], [-8.24, 0.95, 11.03], [-9.9, 1.9, 14.35], [-8.25, 0.95, 16.01], [-9.9, 1.9, 17.68], [-8.25, 0.95, 20.89], [-9.9, 1.9, 22.56], [-8.25, 0.95, 24.22], [-9.88, 1.92, 27.53], [-8.24, 0.96, 29.19], [-9.89, 1.92, 30.86], [-9.89, 3.8, 7.71], [-11.54, 4.76, 9.37], [-9.89, 3.8, 11.03], [-11.55, 4.76, 14.35], [-9.9, 3.81, 16.01], [-11.55, 4.76, 17.68], [-9.9, 3.81, 20.89], [-11.55, 4.76, 22.56], [-9.9, 3.81, 24.22], [-11.53, 4.78, 27.53], [-9.89, 3.82, 29.2], [-11.54, 4.78, 30.87], [-4.94, 0.95, 7.71], [-6.59, 1.9, 9.37], [-4.95, 0.95, 11.03], [-6.6, 1.9, 14.35], [-4.95, 0.95, 16.01], [-6.6, 1.9, 17.68], [-4.95, 0.95, 20.89], [-6.6, 1.9, 22.56], [-4.95, 0.95, 24.22], [-6.59, 1.92, 27.54], [-4.93, 0.96, 29.19], [-6.58, 1.9, 30.85], [-6.59, 3.8, 7.71], [-8.24, 4.76, 9.37], [-6.59, 3.8, 11.03], [-8.25, 4.76, 14.35], [-6.6, 3.81, 16.01], [-8.25, 4.76, 17.68], [-6.6, 3.81, 20.89], [-8.25, 4.76, 22.56], [-6.6, 3.81, 24.22], [-8.24, 4.77, 27.54], [-6.59, 3.82, 29.2], [-8.24, 4.78, 30.86], [-8.24, 6.66, 7.71], [-8.24, -0.96, 9.37], [-8.24, 6.66, 11.03], [-8.25, -0.95, 14.35], [-8.25, 6.67, 16.01], [-8.25, -0.95, 17.68], [-8.25, 6.67, 20.89], [-8.25, -0.95, 22.56], [-8.25, 6.67, 24.22], [-8.24, -0.94, 27.53], [-8.24, 6.68, 29.2], [-8.25, -0.94, 30.86], [-1.64, 0.95, 7.71], [-3.3, 1.9, 9.37], [-1.65, 0.95, 11.03], [-3.3, 1.9, 14.35], [-1.65, 0.95, 16.01], [-3.3, 1.9, 17.68], [-1.65, 0.95, 20.89], [-3.3, 1.9, 22.56], [-1.65, 0.95, 24.22], [-3.29, 1.91, 27.53], [-1.64, 0.96, 29.2], [-3.29, 1.91, 30.87], [-3.29, 3.8, 7.71], [-4.95, 4.76, 9.37], [-3.3, 3.8, 11.03], [-4.95, 4.76, 14.35], [-3.3, 3.81, 16.01], [-4.95, 4.76, 17.68], [-3.3, 3.81, 20.89], [-4.95, 4.76, 22.56], [-3.3, 3.81, 24.22], [-4.94, 4.77, 27.53], [-3.29, 3.82, 29.2], [-4.94, 4.77, 30.87], [-4.94, 6.66, 7.71], [-4.95, -0.96, 9.37], [-4.95, 6.66, 11.03], [-4.95, -0.95, 14.35], [-4.95, 6.67, 16.01], [-4.95, -0.95, 17.68], [-4.95, 6.67, 20.89], [-4.95, -0.95, 22.56], [-4.95, 6.67, 24.22], [-4.94, -0.94, 27.53], [-4.95, 6.67, 29.19], [-4.94, -0.94, 30.86], [-9.89, -1.91, 7.71], [-11.54, -0.96, 9.37], [-9.89, -1.91, 11.03], [-11.55, -0.95, 14.35], [-9.9, -1.9, 16.01], [-11.55, -0.95, 17.68], [-9.9, -1.9, 20.89], [-11.55, -0.95, 22.56], [-9.9, -1.9, 24.22], [-11.54, -0.95, 27.53], [-9.89, -1.89, 29.2], [-11.54, -0.93, 30.85], [-11.54, 0.95, 7.71], [-1.65, 4.76, 9.37], [-11.54, 0.95, 11.03], [-1.65, 4.76, 14.35], [-11.55, 0.95, 16.01], [-1.65, 4.76, 17.68], [-11.55, 0.95, 20.89], [-1.65, 4.76, 22.56], [-11.55, 0.95, 24.22], [-1.64, 4.77, 27.53], [-11.53, 0.97, 29.18], [-1.63, 4.78, 30.84], [-1.64, 6.66, 7.71], [-3.3, 7.61, 9.37], [-1.65, 6.66, 11.03], [-3.3, 7.62, 14.35], [-1.65, 6.67, 16.01], [-3.3, 7.62, 17.68], [-1.65, 6.67, 20.89], [-3.3, 7.62, 22.56], [-1.65, 6.67, 24.22], [-3.29, 7.63, 27.53], [-1.64, 6.68, 29.19], [-3.3, 7.61, 30.84], [-7.78, 2.94, 56.29], [-6.94, 5.28, 55.45], [-12.75, 4.08, 55.44], [-6.94, -1.22, 56.02], [-10.83, 4.45, 53.73], [-8.92, 2.64, 53.89], [-8.21, -1.65, 53.77], [-5.1, 5.92, 53.71], [-6.77, -1.26, 51.59], [-12.32, 4.05, 51.55], [-6.53, 5.52, 51.56], [-7.58, 3.08, 51.59], [-5.07, 5.93, 49.43], [-8.16, -1.66, 49.4], [-9.0, 2.66, 49.42], [-10.88, 4.46, 49.39], [-7.58, 3.03, 47.26], [-6.52, 5.49, 47.25], [-12.3, 4.08, 47.23], [-6.72, -1.21, 47.22], [-10.84, 4.5, 45.09], [-8.99, 2.63, 45.06], [-8.18, -1.63, 45.08], [-5.1, 5.89, 45.05], [-6.75, -1.25, 42.92], [-12.29, 4.06, 42.91], [-6.53, 5.51, 42.89], [-7.54, 3.07, 42.88], [-5.07, 5.93, 40.75], [-8.16, -1.66, 40.72], [-9.0, 2.66, 40.75], [-10.88, 4.46, 40.71], [-7.57, 3.03, 38.57], [-6.52, 5.49, 38.6], [-12.3, 4.06, 38.56], [-6.76, -1.24, 38.54], [-10.86, 4.48, 36.41], [-8.91, 2.7, 36.29], [-8.19, -1.64, 36.36], [-5.06, 5.94, 36.4], [-6.89, -1.36, 34.09], [-6.11, 1.16, 34.63], [-6.86, 5.3, 34.67], [-7.76, 3.07, 33.93], [-1.18, 0.09, 56.29], [-11.89, -0.43, 55.45], [-6.15, 1.22, 55.44], [-1.99, 4.5, 56.02], [-4.23, 1.6, 53.73], [-2.32, -0.22, 53.89], [-3.26, 4.07, 53.77], [-10.05, 0.2, 53.71], [-1.82, 4.46, 51.59], [-5.72, 1.2, 51.55], [-11.48, -0.19, 51.56], [-0.98, 0.22, 51.59], [-10.02, 0.22, 49.43], [-3.22, 4.06, 49.4], [-2.4, -0.2, 49.42], [-4.28, 1.6, 49.39], [-0.98, 0.17, 47.26], [-11.46, -0.23, 47.25], [-5.7, 1.23, 47.23], [-1.77, 4.5, 47.22], [-4.24, 1.65, 45.09], [-2.39, -0.23, 45.06], [-3.23, 4.09, 45.08], [-10.05, 0.17, 45.05], [-1.8, 4.46, 42.92], [-5.69, 1.2, 42.91], [-11.48, -0.2, 42.89], [-0.94, 0.22, 42.88], [-10.02, 0.22, 40.75], [-3.22, 4.06, 40.72], [-2.4, -0.2, 40.75], [-4.28, 1.6, 40.71], [-0.97, 0.17, 38.56], [-11.45, -0.24, 38.59], [-5.71, 1.2, 38.56], [-1.78, 4.48, 38.56], [-4.25, 1.61, 36.43], [-2.31, -0.17, 36.28], [-3.24, 4.07, 36.41], [-10.01, 0.24, 36.37], [-2.0, 4.38, 34.12], [-12.72, 4.05, 34.61], [-11.86, -0.37, 34.68], [-1.18, 0.25, 33.91]], "relaxed_positions_A": [[-8.24, 0.95, 7.71], [-9.89, 1.9, 9.37], [-8.24, 0.95, 11.03], [-9.9, 1.9, 14.35], [-8.25, 0.95, 16.01], [-9.9, 1.9, 17.68], [-8.25, 0.95, 20.89], [-9.9, 1.9, 22.56], [-8.25, 0.95, 24.22], [-9.89, 1.93, 27.5], [-8.24, 0.97, 29.17], [-9.89, 1.92, 30.84], [-9.89, 3.8, 7.71], [-11.54, 4.76, 9.37], [-9.89, 3.8, 11.03], [-11.55, 4.76, 14.35], [-9.9, 3.81, 16.01], [-11.55, 4.76, 17.68], [-9.9, 3.81, 20.89], [-11.55, 4.76, 22.56], [-9.9, 3.81, 24.22], [-11.53, 4.78, 27.5], [-9.89, 3.82, 29.17], [-11.54, 4.77, 30.84], [-4.94, 0.95, 7.71], [-6.59, 1.9, 9.37], [-4.95, 0.95, 11.03], [-6.6, 1.9, 14.35], [-4.95, 0.95, 16.01], [-6.6, 1.9, 17.68], [-4.95, 0.95, 20.89], [-6.6, 1.9, 22.56], [-4.95, 0.95, 24.22], [-6.59, 1.92, 27.51], [-4.93, 0.96, 29.17], [-6.59, 1.91, 30.83], [-6.59, 3.8, 7.71], [-8.24, 4.76, 9.37], [-6.59, 3.8, 11.03], [-8.25, 4.76, 14.35], [-6.6, 3.81, 16.01], [-8.25, 4.76, 17.68], [-6.6, 3.81, 20.89], [-8.25, 4.76, 22.56], [-6.6, 3.81, 24.22], [-8.24, 4.78, 27.51], [-6.59, 3.82, 29.18], [-8.25, 4.79, 30.83], [-8.24, 6.66, 7.71], [-8.24, -0.96, 9.37], [-8.24, 6.66, 11.03], [-8.25, -0.95, 14.35], [-8.25, 6.67, 16.01], [-8.25, -0.95, 17.68], [-8.25, 6.67, 20.89], [-8.25, -0.95, 22.56], [-8.25, 6.67, 24.22], [-8.24, -0.94, 27.5], [-8.25, 6.69, 29.17], [-8.25, -0.93, 30.83], [-1.64, 0.95, 7.71], [-3.3, 1.9, 9.37], [-1.65, 0.95, 11.03], [-3.3, 1.9, 14.35], [-1.65, 0.95, 16.01], [-3.3, 1.9, 17.68], [-1.65, 0.95, 20.89], [-3.3, 1.9, 22.56], [-1.65, 0.95, 24.22], [-3.29, 1.92, 27.5], [-1.64, 0.96, 29.18], [-3.29, 1.92, 30.85], [-3.29, 3.8, 7.71], [-4.95, 4.76, 9.37], [-3.3, 3.8, 11.03], [-4.95, 4.76, 14.35], [-3.3, 3.81, 16.01], [-4.95, 4.76, 17.68], [-3.3, 3.81, 20.89], [-4.95, 4.76, 22.56], [-3.3, 3.81, 24.22], [-4.94, 4.77, 27.51], [-3.29, 3.82, 29.17], [-4.94, 4.77, 30.85], [-4.94, 6.66, 7.71], [-4.95, -0.96, 9.37], [-4.95, 6.66, 11.03], [-4.95, -0.95, 14.35], [-4.95, 6.67, 16.01], [-4.95, -0.95, 17.68], [-4.95, 6.67, 20.89], [-4.95, -0.95, 22.56], [-4.95, 6.67, 24.22], [-4.94, -0.94, 27.5], [-4.95, 6.67, 29.16], [-4.94, -0.94, 30.84], [-9.89, -1.91, 7.71], [-11.54, -0.96, 9.37], [-9.89, -1.91, 11.03], [-11.55, -0.95, 14.35], [-9.9, -1.9, 16.01], [-11.55, -0.95, 17.68], [-9.9, -1.9, 20.89], [-11.55, -0.95, 22.56], [-9.9, -1.9, 24.22], [-11.54, -0.94, 27.5], [-9.89, -1.89, 29.17], [-11.54, -0.93, 30.83], [-11.54, 0.95, 7.71], [-1.65, 4.76, 9.37], [-11.54, 0.95, 11.03], [-1.65, 4.76, 14.35], [-11.55, 0.95, 16.01], [-1.65, 4.76, 17.68], [-11.55, 0.95, 20.89], [-1.65, 4.76, 22.56], [-11.55, 0.95, 24.22], [-1.65, 4.77, 27.49], [-11.54, 0.97, 29.15], [-1.63, 4.78, 30.81], [-1.64, 6.66, 7.71], [-3.3, 7.61, 9.37], [-1.65, 6.66, 11.03], [-3.3, 7.62, 14.35], [-1.65, 6.67, 16.01], [-3.3, 7.62, 17.68], [-1.65, 6.67, 20.89], [-3.3, 7.62, 22.56], [-1.65, 6.67, 24.22], [-3.3, 7.63, 27.5], [-1.64, 6.68, 29.16], [-3.3, 7.62, 30.82], [-7.76, 2.94, 56.3], [-6.93, 5.27, 55.47], [-12.74, 4.07, 55.45], [-6.92, -1.23, 56.04], [-10.82, 4.44, 53.75], [-8.9, 2.63, 53.9], [-8.2, -1.65, 53.79], [-5.08, 5.91, 53.72], [-6.76, -1.26, 51.6], [-12.31, 4.05, 51.56], [-6.52, 5.51, 51.57], [-7.56, 3.07, 51.61], [-5.05, 5.92, 49.44], [-8.15, -1.67, 49.41], [-8.99, 2.65, 49.43], [-10.86, 4.45, 49.4], [-7.56, 3.02, 47.27], [-6.5, 5.48, 47.26], [-12.29, 4.08, 47.24], [-6.7, -1.22, 47.23], [-10.83, 4.5, 45.11], [-8.97, 2.62, 45.07], [-8.16, -1.64, 45.1], [-5.09, 5.88, 45.06], [-6.74, -1.26, 42.94], [-12.27, 4.05, 42.93], [-6.51, 5.51, 42.9], [-7.53, 3.07, 42.89], [-5.05, 5.92, 40.77], [-8.15, -1.67, 40.73], [-8.99, 2.65, 40.76], [-10.86, 4.45, 40.72], [-7.56, 3.02, 38.59], [-6.53, 5.49, 38.61], [-12.29, 4.06, 38.57], [-6.75, -1.23, 38.54], [-10.86, 4.47, 36.42], [-8.89, 2.71, 36.3], [-8.19, -1.65, 36.37], [-5.05, 5.94, 36.42], [-6.89, -1.37, 34.11], [-6.14, 1.15, 34.67], [-6.89, 5.28, 34.73], [-7.76, 3.06, 33.9], [-1.16, 0.08, 56.3], [-11.88, -0.44, 55.47], [-6.14, 1.21, 55.45], [-1.97, 4.49, 56.04], [-4.22, 1.59, 53.75], [-2.3, -0.23, 53.9], [-3.25, 4.06, 53.79], [-10.03, 0.19, 53.72], [-1.81, 4.45, 51.6], [-5.71, 1.19, 51.56], [-11.47, -0.2, 51.57], [-0.96, 0.21, 51.61], [-10.0, 0.21, 49.44], [-3.2, 4.05, 49.41], [-2.39, -0.21, 49.43], [-4.26, 1.59, 49.4], [-0.96, 0.17, 47.27], [-11.45, -0.24, 47.26], [-5.69, 1.22, 47.24], [-1.75, 4.5, 47.23], [-4.23, 1.64, 45.11], [-2.38, -0.24, 45.07], [-3.21, 4.08, 45.1], [-10.04, 0.17, 45.06], [-1.79, 4.45, 42.94], [-5.68, 1.19, 42.93], [-11.46, -0.21, 42.9], [-0.93, 0.21, 42.89], [-10.0, 0.21, 40.77], [-3.2, 4.05, 40.73], [-2.39, -0.21, 40.76], [-4.26, 1.59, 40.72], [-0.96, 0.16, 38.58], [-11.46, -0.24, 38.6], [-5.69, 1.19, 38.58], [-1.77, 4.48, 38.56], [-4.24, 1.61, 36.44], [-2.29, -0.17, 36.29], [-3.24, 4.06, 36.42], [-9.99, 0.25, 36.4], [-2.0, 4.36, 34.13], [-12.76, 4.03, 34.63], [-11.87, -0.39, 34.74], [-1.18, 0.25, 33.9]], "largest_force_eV_per_A": 0.021}, "notes_on_the_results": {"warnings": ["r²SCAN inverts CdSnAs₂'s bands, at least with spin–orbit coupling, so its shifts are those of its p and s levels at Γ, which were told apart once beforehand. Its edges are less sure for that."]}, "run_times": ["structure search with the learned potential PET-MAD and D3 (220 atoms): 229 s on 16 vCPUs (Intel Xeon).", "r²SCAN+rVV10 potentials and edges of a bulk crystal in our DFT code, 2 runs (6 to 8 atoms): 6 to 7 s each on 16 vCPUs (AMD EPYC).", "HSE06 band edges of a bulk crystal in our DFT code, 2 runs (6 to 8 atoms): 13 to 15 s each on 16 vCPUs (AMD EPYC).", "r²SCAN+rVV10 relaxation of a slab in our DFT code, 3 runs (88 to 220 atoms): 116 to 710 s each on 16 vCPUs (AMD EPYC, Intel Xeon).", "r²SCAN+rVV10 single point of a slab in our DFT code (220 atoms): 328 s on 60 vCPUs (AMD EPYC).", "r²SCAN+rVV10 single point of a slab in our DFT code, 2 runs (88 to 132 atoms): 109 to 195 s each on 16 vCPUs (AMD EPYC)."]}